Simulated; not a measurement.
{"formula": "Ba3YInS6", "space_group": "R-3c", "property": "infrared spectrum", "method": {"name": "r²SCAN+rVV10, from the harmonic vibrations at Γ and the Born charges, with the response to a field in r²SCAN", "program": "dft", "known_error": "In our tests of r²SCAN on 200 measured infrared and Raman lines of 41 crystals, half of the frequencies were within 1.6% and nine in ten within 7%, soft ones worst, but no intensity was compared with a measurement."}, "notes": ["By symmetry, the optical modes are 4A1g + 10Eg, seen in Raman spectra alone; 6A2u + 11Eu, seen in infrared spectra alone; and 5A1u + 6A2g, seen in neither.", "Only a few kinds of bond are examined in naming a mode's motion, so it may also stretch others.", "The lines are at their harmonic, transverse frequencies. Stability away from Γ wasn't calculated. Intensities are areas, averaged over directions and for a mole of the formula as it's written. A relative one has the largest as 100, and is null where symmetry forbids the line. Brackets give the direction of the field that is absorbed. Only the main shares of the kinetic energy are given.", "The remaining notes are on the crystal's structure and ground state.", "The gap in r²SCAN+rVV10 is typically 20 to 30% too narrow, by our tests."], "structure": {"cell": {"a": 12.099, "c": 13.781}, "sites": [["Ba", "18e", 0.3812, 0, 0.25], ["Y", "6a", 0, 0, 0.25], ["In", "6b", 0, 0, 0], ["S", "36f", 0.0277, 0.1836, 0.3826]], "relaxed_in": "r²SCAN+rVV10", "starting_structure": "a guess, made by putting other elements into another crystal's structure, and relaxing or resizing it with learned potentials"}, "values": {"infrared_active_lines": 17, "strongest_line_cm-1": 180, "its_intensity_km_per_mol": 1629, "total_intensity_km_per_mol": 4798, "highest_polar_longitudinal_frequency_cm-1": 313, "lines": [{"frequency_cm-1": 68, "symmetry": "Eg", "relative_intensity": null, "raman_active": true, "kinetic_energy": "Ba 59%, Y 25%, S 16%"}, {"frequency_cm-1": 70, "symmetry": "A1g", "relative_intensity": null, "raman_active": true, "kinetic_energy": "Ba 94%"}, {"frequency_cm-1": 72, "symmetry": "A2g", "relative_intensity": null, "raman_active": false, "kinetic_energy": "Ba 97%"}, {"frequency_cm-1": 76, "symmetry": "Eu (⊥ c)", "relative_intensity": 0, "raman_active": false, "kinetic_energy": "Ba 96%"}, {"frequency_cm-1": 77, "symmetry": "Eg", "relative_intensity": null, "raman_active": true, "kinetic_energy": "Ba 98%"}, {"frequency_cm-1": 78, "symmetry": "A2u (∥ c)", "relative_intensity": 0, "raman_active": false, "kinetic_energy": "Ba 93%"}, {"frequency_cm-1": 82, "symmetry": "Eu (⊥ c)", "relative_intensity": 0, "raman_active": false, "kinetic_energy": "In 50%, Ba 40%"}, {"frequency_cm-1": 91, "symmetry": "A1u", "relative_intensity": null, "raman_active": false, "kinetic_energy": "Ba 81%"}, {"frequency_cm-1": 91, "symmetry": "A2g", "relative_intensity": null, "raman_active": false, "kinetic_energy": "Ba 79%, Y 16%"}, {"frequency_cm-1": 93, "symmetry": "A2u (∥ c)", "relative_intensity": 0, "raman_active": false, "kinetic_energy": "Ba 47%, In 28%, Y 19%"}, {"frequency_cm-1": 94, "symmetry": "Eg", "relative_intensity": null, "raman_active": true, "kinetic_energy": "Ba 76%, Y 17%"}, {"frequency_cm-1": 104, "symmetry": "Eu (⊥ c)", "relative_intensity": 2, "raman_active": false, "kinetic_energy": "In 53%, Y 18%, Ba 18%"}, {"frequency_cm-1": 112, "symmetry": "Eu (⊥ c)", "relative_intensity": 7, "raman_active": false, "kinetic_energy": "Ba 36%, Y 30%, In 19%"}, {"frequency_cm-1": 119, "symmetry": "Eg", "relative_intensity": null, "raman_active": true, "kinetic_energy": "Ba 61%, S 20%, Y 18%"}, {"frequency_cm-1": 120, "symmetry": "Eu (⊥ c)", "relative_intensity": 36, "raman_active": false, "kinetic_energy": "Ba 54%, In 21%, S 19%"}, {"frequency_cm-1": 132, "symmetry": "A1u", "relative_intensity": null, "raman_active": false, "kinetic_energy": "In 59%, S 31%"}, {"frequency_cm-1": 132, "symmetry": "A2g", "relative_intensity": null, "raman_active": false, "kinetic_energy": "S 92%"}, {"frequency_cm-1": 137, "symmetry": "A2u (∥ c)", "relative_intensity": 1, "raman_active": false, "kinetic_energy": "S 95%"}, {"frequency_cm-1": 141, "symmetry": "A1g", "relative_intensity": null, "raman_active": true, "kinetic_energy": "S 95%"}, {"frequency_cm-1": 150, "symmetry": "A2g", "relative_intensity": null, "raman_active": false, "kinetic_energy": "Y 49%, S 31%, Ba 19%"}, {"frequency_cm-1": 154, "symmetry": "A1u", "relative_intensity": null, "raman_active": false, "kinetic_energy": "S 79%"}, {"frequency_cm-1": 158, "symmetry": "Eg", "relative_intensity": null, "raman_active": true, "kinetic_energy": "S 95%"}, {"frequency_cm-1": 172, "symmetry": "Eu (⊥ c)", "relative_intensity": 0, "raman_active": false, "kinetic_energy": "S 81%, In 16%"}, {"frequency_cm-1": 175, "symmetry": "A2u (∥ c)", "relative_intensity": 21, "raman_active": false, "kinetic_energy": "Y 62%, In 21%, S 16%"}, {"frequency_cm-1": 179, "symmetry": "Eu (⊥ c)", "relative_intensity": 38, "raman_active": false, "kinetic_energy": "S 81%"}, {"frequency_cm-1": 180, "symmetry": "A2u (∥ c)", "relative_intensity": 100, "raman_active": false, "kinetic_energy": "S 67%, In 26%"}, {"frequency_cm-1": 189, "symmetry": "Eg", "relative_intensity": null, "raman_active": true, "kinetic_energy": "S 81%, Y 17%"}, {"frequency_cm-1": 196, "symmetry": "Eg", "relative_intensity": null, "raman_active": true, "kinetic_energy": "S 100%"}, {"frequency_cm-1": 218, "symmetry": "Eu (⊥ c)", "relative_intensity": 1, "raman_active": false, "kinetic_energy": "S 98%"}, {"frequency_cm-1": 223, "symmetry": "Eg", "relative_intensity": null, "raman_active": true, "kinetic_energy": "S 94%", "motion": "stretches Y–S"}, {"frequency_cm-1": 235, "symmetry": "Eu (⊥ c)", "relative_intensity": 56, "raman_active": false, "kinetic_energy": "S 76%, Y 21%", "motion": "stretches Y–S"}, {"frequency_cm-1": 240, "symmetry": "A2g", "relative_intensity": null, "raman_active": false, "kinetic_energy": "S 71%, Y 28%", "motion": "stretches Y–S"}, {"frequency_cm-1": 242, "symmetry": "Eg", "relative_intensity": null, "raman_active": true, "kinetic_energy": "S 98%", "motion": "stretches In–S and Y–S"}, {"frequency_cm-1": 246, "symmetry": "Eu (⊥ c)", "relative_intensity": 0, "raman_active": false, "kinetic_energy": "S 92%", "motion": "stretches In–S"}, {"frequency_cm-1": 250, "symmetry": "A1u", "relative_intensity": null, "raman_active": false, "kinetic_energy": "S 85%", "motion": "stretches In–S"}, {"frequency_cm-1": 264, "symmetry": "Eg", "relative_intensity": null, "raman_active": true, "kinetic_energy": "S 88%", "motion": "stretches In–S and Y–S"}, {"frequency_cm-1": 269, "symmetry": "A1g", "relative_intensity": null, "raman_active": true, "kinetic_energy": "S 100%"}, {"frequency_cm-1": 269, "symmetry": "Eu (⊥ c)", "relative_intensity": 30, "raman_active": false, "kinetic_energy": "S 91%", "motion": "stretches In–S"}, {"frequency_cm-1": 279, "symmetry": "A2u (∥ c)", "relative_intensity": 0, "raman_active": false, "kinetic_energy": "S 88%", "motion": "stretches In–S and Y–S"}, {"frequency_cm-1": 301, "symmetry": "A2g", "relative_intensity": null, "raman_active": false, "kinetic_energy": "S 100%", "motion": "stretches In–S"}, {"frequency_cm-1": 305, "symmetry": "A1u", "relative_intensity": null, "raman_active": false, "kinetic_energy": "S 99%", "motion": "stretches Y–S and In–S"}, {"frequency_cm-1": 317, "symmetry": "A1g", "relative_intensity": null, "raman_active": true, "kinetic_energy": "S 100%", "motion": "stretches In–S"}]}, "ground_state": {"method": "r²SCAN+rVV10", "program": "dft", "energy_above_hull_meV_per_atom": 0, "magnetic_order": "none"}, "notes_on_the_results": {"notes": ["The Born charges, as means over directions and each element's atoms, are 2.78 for Ba, 3.46 for Y, 3.32 for In and −2.52 for S. A line's dipole needn't follow from the mean Born charges, since their principal values run from 2.45 to 5.46 for Y and from −2.81 to −1.96 for S."]}, "run_times": {"this_property": ["r²SCAN+rVV10 finite-difference Γ-point phonons with their ground state (22 atoms, 3×3×3 k-mesh): 65 s on 16 vCPUs (AMD EPYC).", "r²SCAN DFPT permittivity and Born charges with their ground state (22 atoms, 3×3×3 k-mesh, further k-points of its own for the field's response): 26 s on 16 vCPUs (AMD EPYC).", "Together these used 24 vCPU-minutes."]}}